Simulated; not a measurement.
{"reaction": "Sn(CH3)I3 + HI → SnI4 + CH4", "what": "Protolysis in the gas: the I of HI takes the place of CH3 on Sn, and that leaves with its H.", "about": "One reaction of two uncharged molecules in the gas. The first is a precursor for atomic layer or chemical vapour deposition, a fragment of one or the product of its earlier exchanges, and the other a co-reactant, etchant, by-product or radical that it may meet. Such reactions run where doses overlap, and are only analogues of those on a surface. The reaction was listed by rule, so the same pair may react faster in another way, and its molecules may never have been made. Each is taken as a monomer, though some, such as BH3 and many of Al's, dimerise. Formulas show which atoms are joined, and no multiple bonds.", "method": {"program": "PySCF 2.15.1, in Gaussian basis sets with density fitting. Elements beyond Kr have scalar-relativistic core potentials, and lighter ones no relativity.", "search": "The learned potential OrbMol-v2 searched each molecule's shapes, conformers and spins. It sought the path from random guesses with the bonds half made, and by drawing the free molecules together, and followed each saddle down on both sides. Isomers of one complex are taken to interconvert freely.", "structures": "The lowest few forms of each molecule and the lowest path's saddles were relaxed in ωB97X-D3(BJ), in def2-TZVP with def2-SVP on C and H. So were that path's intermediates, and the reactants' complex and the deepest one where the potential binds them by over 34 kJ/mol, in one whole spin. That functional also gave the harmonic vibrations (by finite differences), the dipoles, the Mayer bond orders and the Hirshfeld charges, whose free atoms are spherical, spin-restricted Hartree–Fock ones.", "energies": "Single points on those structures in def2-TZVPD, with no counterpoise correction. ωB97M-V is the main method, and each molecule has the spin that is lowest in it. Open shells are unrestricted, and so is a singlet saddle, pair's complex or molecule with a partly filled d shell, where ωB97X-D3(BJ) finds that lower. Those states were tested for stability only in that functional, from which the others start. The d⁰ molecules of Cr, Ru and Os were tested too, unless a doubt says otherwise, but are taken as open shells only where all four functionals prefer that by 8 kJ/mol or more, since exact exchange favours it. Other singlet molecules are restricted and untested. r²SCAN has no exact exchange, and usually puts barriers too low. Spin–orbit coupling is left out, but for the levels of free O, OH and halogen atoms, which are from separate first-order PBE0 runs in our DFT code.", "CCSD(T)": "On restricted Hartree–Fock orbitals with a frozen core, in def2-TZVPP, plus MP2's change on going to def2-QZVPP. It isn't extrapolated to a complete basis. Transition metals' outer s and p shells, and the d shells of Ga to Br and In to I, are correlated in these valence bases with no counterpoise correction, which overbinds their saddles and complexes (by up to 26 kJ/mol, or 39%, in a few tests in MP2).", "thermal_terms": "Ideal gases at 1 bar, of rigid rotors with unscaled harmonic vibrations, each in one conformer. The entropy of modes under about 100 cm⁻¹ is damped by Grimme's formula. All the methods share these terms.", "rates": "Transition-state theory from the free reactants over each saddle, with Eckart's tunnelling. That is in series with their meeting, as hard spheres 5 Å across, and with the products' parting, by detailed balance with such a meeting (or for a single product, with its falling apart at kT/h). They're forward rates, in the limit of high pressure, with any complex in a steady state. An error of 10 kJ/mol changes one eightfold at 300 °C. The shared entropies' error can be tenfold too, and isn't in the spread."}, "known_errors": ["Against measurements on small molecules, ωB97M-V missed three of our five marks. Its reaction enthalpies are off by 7 kJ/mol on average (8%) in 27 cases with no transition metal, which passed, and by 20 (24%) in 14 with one, which missed. Its 16 rates of abstraction are off threefold on average, which passed. Its 12 other rates are off twentyfold, and their changes between like cases by 106%, which missed. The worst are its only two of transition metals: Ti(NMe2)4 with NH3 is ten million times too slow, for no known reason, and Fe(CO)4 with H2, which changes spin, 20,000 times too fast. Its 20 activation energies are off by 7 kJ/mol (42%), which missed. In that order CCSD(T), which lacks that Ti case, is off by 6%, 16%, elevenfold, eightfold and 21%. Four more cases have no calculated rate. Nearly all the rates are of silanes and germanes, and none is of Mo, W, Ru, Rh or Ir, nor of an exchange between centres, a silylation, an addition to an oxo or a transfer of O.", "In 47 random cases with a rate, most of them small, a separate search from other random starts gave one over ten times higher in 1 (2%), by 300,000 times, and over ten times lower in 2.", "DFT refines only the potential's lowest saddle for a stage, unless that fails. "], "molecules": {"Sn(CH3)I3": {"spin": "singlet", "reacting_bonds": ["Sn–C 2.11 Å, order 1.08"], "charges_e": ["Sn +0.36"], "dipole_D": 2.2, "symmetry_number": 3}, "HI": {"spin": "singlet", "reacting_bonds": ["H–I 1.61 Å, order 0.99"], "dipole_D": 0.51, "symmetry_number": 1}, "SnI4": {"spin": "singlet", "reacting_bonds": ["Sn–I 2.62 Å, order 1.08"], "charges_e": ["Sn +0.29"], "dipole_D": 0.02, "symmetry_number": 12}, "CH4": {"spin": "singlet", "reacting_bonds": ["H–C 1.10 Å, order 1.00"], "dipole_D": 0.0, "symmetry_number": 12}}, "reaction_enthalpy_at_298_K_kJ_mol": {"ωB97M-V": -99.0, "PW6B95-D3(BJ)": -110.7, "PBE0-D3(BJ)": -105.1, "r²SCAN-D4": -104.2, "CCSD(T)": -99.9, "range": "11.7 kJ/mol, 11% of their mean size", "signs": "agree"}, "of_which_zero_point_kJ_mol": 9.5, "reaction_entropy_at_298_K_J_mol_K": -29.7, "ωB97M-V_reaction_free_energy_at_1_bar_kJ_mol": {"100 °C": -87.7, "200 °C": -84.1, "300 °C": -80.3, "400 °C": -76.3}, "paths": [{"whole_spin": "singlet", "tries": 192, "path": "The lowest found. A lower one may exist.", "stages": [{"saddle_between": "the reactants' complex and the products' complex, by descents in DFT", "imaginary_mode_cm-1": "1296i", "enthalpy_over_the_free_reactants_at_298_K_kJ_mol": {"ωB97M-V": 148.3, "PW6B95-D3(BJ)": 133.1, "PBE0-D3(BJ)": 123.6, "r²SCAN-D4": 125.1, "CCSD(T)": 145.0, "range": "24.7 kJ/mol, 18% of their mean size", "signs": "agree"}, "of_which_zero_point_kJ_mol": -0.6, "entropy_at_298_K_J_mol_K": -152.2, "parting": ["Sn–C 2.29 Å, order 0.71", "H–I 1.95 Å, order 0.48"], "forming": ["Sn–I 3.15 Å, order 0.44", "H–C 1.39 Å, order 0.36"], "charge_on_the_first_reactants_atoms_e": 0.18, "structure_Å": "Sn 0.00 0.00 0.00; C -1.73 0.19 -1.49; H -2.58 -0.41 -1.86; H -2.15 1.10 -1.05; H -1.09 0.41 -2.36; I -0.67 0.30 2.50; I 0.85 2.45 -0.61; I 2.00 -1.46 -0.82; I -1.60 -2.71 0.15; H -1.68 -1.02 -0.81"}]}], "rates": {"°C": [100, 200, 300, 400], "log10_rate_constant_cm3_per_molecule_and_s": {"ωB97M-V": [-34.6, -30.3, -27.5, -25.4], "PW6B95-D3(BJ)": [-32.5, -28.7, -26.1, -24.3], "PBE0-D3(BJ)": [-31.2, -27.6, -25.2, -23.5], "r²SCAN-D4": [-31.4, -27.8, -25.4, -23.6], "CCSD(T)": [-34.1, -30.0, -27.2, -25.2], "range": [3.4, 2.7, 2.3, 1.9]}, "ωB97M-V_log10_chance_per_collision": [-24.9, -20.7, -17.9, -15.9], "ωB97M-V_limited_at_300_°C_by": "a saddle", "ωB97M-V_tunnelling_factor_at_the_highest_saddle": [3.8, 2.1, 1.6, 1.4]}, "run_times": ["search over shapes, conformers and spins, with the learned potential OrbMol-v2, 4 runs (2 to 8 atoms): 7 to 22 s each on 4 vCPUs (AMD EPYC, Intel Xeon).", "ωB97X-D3(BJ) relaxations and vibrations, and single points in four functionals, in PySCF, 2 runs (5 to 8 atoms): 366 to 671 s each on 8 vCPUs (AMD EPYC, Intel Xeon).", "ωB97X-D3(BJ) relaxations and vibrations, and single points in four functionals, in PySCF, 2 runs (2 to 5 atoms): 11 to 15 s each on 4 vCPUs (AMD EPYC).", "search for a reaction's path, with the learned potential OrbMol-v2, 2 runs (10 atoms): 238 to 417 s each on 16 vCPUs (AMD EPYC).", "ωB97X-D3(BJ) saddle search and vibrations, and single points in four functionals, in PySCF (10 atoms): 2,566 s on 8 vCPUs (AMD EPYC).", "CCSD(T) in a triple-zeta basis, and MP2 in that and a quadruple-zeta one, in PySCF (10 atoms): 2,437 s on 32 vCPUs (Intel Xeon).", "CCSD(T) in a triple-zeta basis, and MP2 in that and a quadruple-zeta one, in PySCF, 2 runs (5 to 8 atoms): 888 to 1,128 s each on 16 vCPUs (AMD EPYC).", "CCSD(T) in a triple-zeta basis, and MP2 in that and a quadruple-zeta one, in PySCF, 2 runs (2 to 5 atoms): 5 to 7 s each on 4 vCPUs (AMD EPYC)."]}